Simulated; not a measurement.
{"film": "amorphous InGaZnO₄ of low density (5.24 g/cm³)", "defect": "an oxygen vacancy", "series": "Oxygen vacancies in amorphous InGaZnO₄ of low density (5.24 g/cm³), from site to site", "method": "Plane-wave PAW DFT in our DFT code, at the one k-point (¼, ¼, ¼) and at the film's own fixed lattice. r²SCAN found the structures, with the middle of a smooth cutoff at 330 eV in the searches and then at 540 eV. HSE06, DD-PBE0 and HISS are single points at those structures, at 510 eV. DD-PBE0 has 1/ε∞ = 0.307 of exact exchange, by the film's calculated ε∞, and HISS is a double range-separated hybrid. An even number of electrons was relaxed without spin, and then tested for a lower magnetic state in r²SCAN, but in the hybrids only at saddles with a narrow gap. \"HSE06, relaxed\" is no single point, but has each structure converged again in HSE06. At each charge DFT relaxed starting structures about the site, and for a full shell that stayed there a learned potential proposed more. The lowest form at the site was taken, which needn't be the lowest in the cell. Where hops were searched, it then settled, step by step, into any lower minimum that it reaches with its electrons kept, either over less than 0.2 eV or, if that minimum is no hop away, by a way no higher than its lowest hop. Values are for the settled form unless they say otherwise. A vacancy lies at that O site of the perfect film which is left over when all O are matched to those by the least movement, so it can move while trapped electrons stay on some of the same metals. An ionised one often settles at another site, and its main level then includes that move. Annealing, which wasn't done, would let an ionised one find lower sites and the glass close up further about it, and so raise its levels. A hop moves an O or H by over 1.5 Å to another site, or changes what an H is bonded to. It keeps any trapped electrons at every minimum and saddle on its way, and in r²SCAN has a barrier back of at least 0.15 eV. Its barrier is r²SCAN's highest saddle over the start, with no zero-point energy or correction for images. Where it has several, those within 0.1 eV of that one were tested too, and some lower ones, as where its prefactor is large. Its rate adds the waiting time over any of them that lengthens the wait by a quarter or more in some method. An untested one may still be the slowest. A rate is along that one way, and counts no time in any minimum but the start. A hop's end may fall further. A single hop may be undone, so these aren't the activation energies of diffusion. Climbing-image nudged elastic bands (NEBs) ran towards the likeliest neighbouring minima. A saddle was sought at each hump, and any that converged was relaxed down both sides, until saddles, or NEBs with no hump, joined the two ends, or a few rounds had run. The lowest hops found are given, with each sort of end in turn. Rates are from harmonic transition-state theory with quantum modes and no thermal expansion, times Skodje and Truhlar's tunnelling factor for a parabolic barrier. A prefactor is one saddle's rate divided by exp(−barrier/kT), so it includes the zero-point energy, which the barrier leaves out. Every method's rate has r²SCAN's prefactor, in which any other mode within 15 cm⁻¹ of zero counts as 15. The modes are the whole cell's, at the lower cutoff. Structures and charges are r²SCAN's. In, Ga and Zn count as bonded to O within 2.65, 2.35 and 2.5 Å, and to H within 2.45, 2.2 and 2.25. A bond to O is broken or made if it passes that by 0.15 Å on both sides. Coordinates are in Å from the O, the vacant site, the H or the middle of two H.", "film's_making": "The film is modelled by 8 cubic, periodic and stoichiometric cells of 168 atoms, with no surface and no hydrogen of their own. A learned potential cooled each from a melt, at 10 K/ps from 1,900 to 700 K, in a swollen box that it then released, which left it less dense, with wider voids. r²SCAN relaxed the cells to zero pressure, though a cube keeps a shear stress of about 1 GPa, and aged them: it put a vacancy (neutral, and +2) or a proton at each O, or a hydride beside each metal atom, relaxed, undid that and relaxed again, and kept any form that was over 0.04 eV lower with no O–O or metal–metal bond. A wider search can still find lower ones. A sputtered or ALD film isn't made so, and its structure may differ.", "known_errors": "At 34 sites r²SCAN's search was repeated with twice the effort and another seed. Of their 50 lowest barriers, 37 stayed within 0.05 eV. The rest moved by a median of 24%, and three several-fold, mostly as the defect began in another form. At the full cutoff and with opposite finite differences, 12 hops' r²SCAN prefactors moved by 0.08 of a decade (root mean square; 20%), but the harmonic approximation itself wasn't tested. Converged again in cells eight times as large, in r²SCAN at the lower cutoff, 61 barriers moved by 0.10 eV (root mean square; 12% of their mean), and most where the defect rearranges the film widely. Nine more had saddles whose filled level lay over r²SCAN's conduction edge or within 0.3 eV of it, and at least four of those ionised. Even with their electrons kept at the defect, the nine fell by 25% on average (17% in HSE06 at those structures), and two by over 75%. At the same structures, 31 r²SCAN barriers differed in VASP by 0.05 eV (root mean square; 6%). Against the RPA at the same structures, 36 barriers of defects with H were on average 12% lower in r²SCAN, and 7 to 8% in HSE06 and DD-PBE0, while HISS's scattered by 12%. For 24 of bare vacancies, the root mean square difference was 5% in HSE06 and DD-PBE0, 10% in r²SCAN and 14% in HISS. ", "lab_check": "We found no measured barrier or rate that is known to be this defect's, so these values are unchecked. Models of films' anneals and transistors' drift that were built on like calculations have missed their tests against measurements.", "cell": {"atoms": "In24 Ga24 Zn24 O96", "side_Å": 13.5, "film's_density_g/cm³": 5.24}, "site": "cell 4, site 93 (Ga2Zn), an O that was chosen at random, apart from its cell's others", "charges": [{"charge": "+2", "start": {"vacant_O_site_in_the_perfect_film": {"its_metals_(and_how_many_O_each_has)": "Ga at 1.86 Å (4 O), Ga at 1.88 Å (4 O), Zn at 2.04 Å (4 O)", "Bader_charge_e": -1.31, "electron's_potential_energy_over_the_mean_at_O_eV": -0.22}}, "search": "8 relaxations at neighbouring places, 11 NEBs and 8 saddles", "hops": [{"hop": "the vacancy moves", "saddles_on_the_way": 1, "film's_change": {"furthest_move": "O by 2.05 Å", "move_over_0.5_Å": "9 O, 3 Ga and 2 In", "bonds_broken": "2 In–O, 3 Ga–O and 1 Zn–O", "bonds_made": "1 In–O, 2 Ga–O and 1 Zn–O"}, "saddle": {"its_unstable_mode_moves_most": "O", "moving_O's_metals": "Ga at 1.74 Å (3 O), Zn at 1.90 Å (4 O)", "atoms_within_3.5_Å_of_the_moving_O_xyz": "O 0.00 0.00 0.00; Ga 0.46 -1.12 -1.25; Zn -1.84 0.46 -0.15; O -1.95 0.79 -2.08; O -2.62 -1.17 0.75; O 2.17 -1.69 -1.29; O -2.32 2.02 1.01; O -0.43 -1.63 -2.77; Ga -1.21 1.66 2.51; O 0.35 2.45 2.17; Ga -1.73 -1.63 2.30; O -1.29 -0.07 3.13", "imaginary_wavenumber_cm⁻¹": 42}, "end": {"metals_about_the_emptied_site": "Ga2Zn"}, "end_over_the_start_eV": {"r²SCAN": 0.61, "HSE06": 0.49, "DD-PBE0": 0.53, "HISS": 0.6}, "barrier_eV": {"r²SCAN": 1.02, "HSE06": 0.93, "DD-PBE0": 0.95, "HISS": 0.98}, "barrier's_range_across_methods": {"eV": 0.09, "percent_of_their_mean": 9}, "zero-point_change_eV": 0.0, "rates": {"100 °C": {"prefactor_THz": 4.7, "log10_of_the_rate_per_second": {"r²SCAN": -1.1, "HSE06": 0.1, "DD-PBE0": -0.2, "HISS": -0.6}, "range_in_decades": 1.2}, "250 °C": {"prefactor_THz": 5.0, "log10_of_the_rate_per_second": {"r²SCAN": 2.9, "HSE06": 3.8, "DD-PBE0": 3.5, "HISS": 3.3}, "range_in_decades": 0.9}, "400 °C": {"prefactor_THz": 5.2, "log10_of_the_rate_per_second": {"r²SCAN": 5.1, "HSE06": 5.8, "DD-PBE0": 5.6, "HISS": 5.4}, "range_in_decades": 0.7}}, "notes": ["At the saddle, a run in relaxed HSE06 failed.", "At the end, relaxing in HSE06 led to another structure, with a move of 0.6 Å, so that has no value."]}, {"hop": "the vacancy moves", "saddles_on_the_way": 2, "film's_change": {"furthest_move": "O by 1.92 Å", "move_over_0.5_Å": "8 O, 2 Ga, 2 In and 1 Zn", "bonds_broken": "2 In–O, 2 Ga–O and 2 Zn–O", "bonds_made": "2 In–O, 2 Ga–O and 1 Zn–O"}, "saddle": {"its_unstable_mode_moves_most": "Ga", "moving_O's_metals": "Ga at 1.81 Å (4 O), In at 2.12 Å (6 O)", "atoms_within_3.5_Å_of_the_moving_O_xyz": "O 0.00 0.00 0.00; Ga -1.64 0.76 0.11; In 1.46 0.51 -1.45; Ga -1.23 -1.89 0.79; O -2.31 -0.52 1.37; O -1.65 -2.24 -0.97; O 1.60 -1.62 -1.96; O -2.58 0.59 -1.49; O 3.03 -0.56 0.12; O -1.87 2.54 0.40; O 0.22 1.05 -3.10; O -0.02 -3.01 1.50; O 2.13 2.55 -0.76", "imaginary_wavenumber_cm⁻¹": 122}, "end": {"metals_about_the_emptied_site": "GaZn2"}, "end_over_the_start_eV": {"r²SCAN": 1.0, "HSE06": 0.86, "DD-PBE0": 0.83, "HISS": 0.79, "HSE06, relaxed": 0.85}, "barrier_eV": {"r²SCAN": 1.66, "HSE06": 1.58, "DD-PBE0": 1.6, "HISS": 1.63, "HSE06, relaxed": 1.56}, "barrier's_range_across_methods": {"eV": 0.09, "percent_of_their_mean": 6}, "zero-point_change_eV": -0.01, "rates": {"100 °C": {"prefactor_THz": 7.3, "log10_of_the_rate_per_second": {"r²SCAN": -9.5, "HSE06": -8.4, "DD-PBE0": -8.7, "HISS": -9.2, "HSE06, relaxed": -8.3}, "range_in_decades": 1.3}, "250 °C": {"prefactor_THz": 7.9, "log10_of_the_rate_per_second": {"r²SCAN": -3.1, "HSE06": -2.3, "DD-PBE0": -2.5, "HISS": -2.8, "HSE06, relaxed": -2.2}, "range_in_decades": 0.9}, "400 °C": {"prefactor_THz": 8.2, "log10_of_the_rate_per_second": {"r²SCAN": 0.5, "HSE06": 1.1, "DD-PBE0": 1.0, "HISS": 0.7, "HSE06, relaxed": 1.2}, "range_in_decades": 0.7}}}, {"hop": "the vacancy moves", "saddles_on_the_way": 1, "film's_change": {"furthest_move": "O by 2.55 Å", "move_over_0.5_Å": "9 O, 3 Ga, 2 In and 3 Zn", "bonds_broken": "4 In–O, 3 Ga–O and 1 Zn–O", "bonds_made": "2 In–O, 2 Ga–O and 1 Zn–O"}, "saddle": {"its_unstable_mode_moves_most": "O", "moving_O's_metals": "Ga at 1.72 Å (3 O), Zn at 1.84 Å (3 O)", "atoms_within_3.5_Å_of_the_moving_O_xyz": "O 0.00 0.00 0.00; Ga 0.20 1.42 -0.95; Zn 0.82 -1.63 -0.29; O -0.82 -2.61 -0.24; Ga -2.20 -1.58 -0.58; O 0.35 1.28 -2.74; O -2.94 -0.70 0.78; O -0.15 3.11 -0.46", "imaginary_wavenumber_cm⁻¹": 94}, "end": {"metals_about_the_emptied_site": "InGaZn"}, "end_over_the_start_eV": {"r²SCAN": 1.97, "HSE06": 1.8, "DD-PBE0": 1.71, "HISS": 1.57, "HSE06, relaxed": 1.8}, "barrier_eV": {"r²SCAN": 2.23, "HSE06": 2.04, "DD-PBE0": 1.96, "HISS": 1.83, "HSE06, relaxed": 2.04}, "barrier's_range_across_methods": {"eV": 0.4, "percent_of_their_mean": 20}, "zero-point_change_eV": 0.09, "rates": {"100 °C": {"prefactor_THz": 0.93, "log10_of_the_rate_per_second": {"r²SCAN": -18.2, "HSE06": -15.6, "DD-PBE0": -14.5, "HISS": -12.8, "HSE06, relaxed": -15.6}, "range_in_decades": 5.4}, "250 °C": {"prefactor_THz": 1.8, "log10_of_the_rate_per_second": {"r²SCAN": -9.2, "HSE06": -7.4, "DD-PBE0": -6.6, "HISS": -5.4, "HSE06, relaxed": -7.4}, "range_in_decades": 3.8}, "400 °C": {"prefactor_THz": 2.4, "log10_of_the_rate_per_second": {"r²SCAN": -4.3, "HSE06": -2.9, "DD-PBE0": -2.3, "HISS": -1.4, "HSE06, relaxed": -2.9}, "range_in_decades": 3.0}}}]}, {"charge": "0", "start": {"vacant_O_site_in_the_perfect_film": {"its_metals_(and_how_many_O_each_has)": "Ga at 1.86 Å (4 O), Ga at 1.88 Å (4 O), Zn at 2.04 Å (4 O)", "Bader_charge_e": -1.31, "electron's_potential_energy_over_the_mean_at_O_eV": -0.22}, "trapped_electrons": {"of_the_highest_filled_level": "Ga with 3 O has 21% (and gains 0.67 e), Ga with 3 O has 17% (and gains 0.54 e)", "closest_of_those_metals": "Ga–Ga at 2.67 Å, against 3.33 in the perfect film"}}, "search": "9 relaxations at neighbouring places, 16 NEBs and 18 saddles", "ionising": "It can give electrons to the conduction band. In r²SCAN the lowest such way found has its top 0.66 eV over the start. That is only an upper bound, and has no rate, since the band lies well over its true edge at this k-point. That way is lower than any hop that was found at this charge, so in r²SCAN it would probably ionise first.", "hops": [{"hop": "the vacancy moves", "saddles_on_the_way": 1, "film's_change": {"furthest_move": "O by 2.05 Å", "move_over_0.5_Å": "2 O, 2 Ga and 1 In", "bonds_broken": "1 Zn–O", "bonds_made": "1 Ga–O"}, "saddle": {"its_unstable_mode_moves_most": "O", "moving_O's_metals": "Ga at 1.81 Å (3 O), Zn at 1.83 Å (3 O)", "atoms_within_3.5_Å_of_the_moving_O_xyz": "O 0.00 0.00 0.00; Ga -1.63 0.77 -0.18; Zn 1.77 -0.14 0.46; Ga 0.66 2.35 -0.20; O 2.22 1.71 0.63; O -2.43 0.79 1.50; O -2.61 -0.44 -1.34; Zn -0.51 -2.99 0.08; O 2.78 -1.52 -0.24; O 0.95 2.44 -2.02", "imaginary_wavenumber_cm⁻¹": 241}, "end": {"trapped_electrons": {"of_the_highest_filled_level": "Zn with 3 O has 21% (and gains 0.48 e), Ga with 3 O has 21% (and gains 0.64 e)", "closest_of_those_metals": "Zn–Ga at 2.45 Å, against 3.12 in the perfect film"}, "metals_about_the_emptied_site": "GaZn2"}, "end_over_the_start_eV": {"r²SCAN": 0.68, "HSE06": 0.8, "DD-PBE0": 0.83, "HISS": 0.88, "HSE06, relaxed": 0.79}, "barrier_eV": {"r²SCAN": 1.59, "HSE06": 1.68, "DD-PBE0": 1.74, "HISS": 1.85, "HSE06, relaxed": 1.68}, "barrier's_range_across_methods": {"eV": 0.26, "percent_of_their_mean": 15}, "zero-point_change_eV": -0.03, "rates": {"100 °C": {"prefactor_THz": 19.0, "log10_of_the_rate_per_second": {"r²SCAN": -8.2, "HSE06": -9.4, "DD-PBE0": -10.2, "HISS": -11.7, "HSE06, relaxed": -9.4}, "range_in_decades": 3.5}, "250 °C": {"prefactor_THz": 18.0, "log10_of_the_rate_per_second": {"r²SCAN": -2.1, "HSE06": -2.9, "DD-PBE0": -3.5, "HISS": -4.6, "HSE06, relaxed": -2.9}, "range_in_decades": 2.5}, "400 °C": {"prefactor_THz": 18.0, "log10_of_the_rate_per_second": {"r²SCAN": 1.4, "HSE06": 0.7, "DD-PBE0": 0.2, "HISS": -0.6, "HSE06, relaxed": 0.7}, "range_in_decades": 2.0}}}], "notes": ["Its first way out only rearranged the O about it, while its electrons stayed on the same two metals. The search went on past such minima, and counted them as its own site."]}], "note_on_the_runs": "A run of rough relaxations has up to four, with the time of all and the steps of the longest.", "run_times": ["rough r²SCAN relaxations of a search, in our DFT code, 5 runs (167 atoms): 48 to 497 s each on 8 vCPUs (AMD EPYC).", "rough r²SCAN bands, with their saddles and descents, in our DFT code, 25 runs (167 atoms): 155 to 2,640 s each on 8 vCPUs (AMD EPYC, Intel Xeon).", "r²SCAN saddle search and single point, in our DFT code, 5 runs (167 atoms): 298 to 524 s each on 8 vCPUs (AMD EPYC, Intel Xeon).", "single points in HSE06, DD-PBE0, HISS, with the search for lower states, in our DFT code, 6 runs (167 atoms): 39 to 66 s each on one H200.", "r²SCAN relaxation and single point, in our DFT code, 4 runs (167 atoms): 257 to 643 s each on 8 vCPUs (AMD EPYC, Intel Xeon).", "HSE06 relaxation and single point, in our DFT code, 3 runs (167 atoms): 26 to 30 s each on one H100.", "the whole cell's rough r²SCAN force constants, by finite differences, in our DFT code, 4 runs (167 atoms): 159 to 184 s each on one H200.", "HSE06 saddle search and single point, in our DFT code, 3 runs (167 atoms): 32 to 53 s each on one H100.", "HSE06 relaxation and single point, in our DFT code (167 atoms): 23 s on one H200.", "rough r²SCAN bands, with their saddles and descents, in our DFT code, 2 runs (167 atoms): 21 to 47 s each on one H100.", "single points in HSE06, DD-PBE0, HISS, with the search for lower states, in our DFT code, 2 runs (167 atoms): 71 to 105 s each on one H100.", "the whole cell's rough r²SCAN force constants, by finite differences, in our DFT code, 2 runs (167 atoms): 180 to 187 s each on one H100."]}